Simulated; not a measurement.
{"property": "nucleation of a metal on a surface: a small cluster, flat against heaped", "metal": "Ta", "atoms": 3, "substrate": "bare rutile TiO₂(110)", "series": ["Ta clusters on bare rutile TiO₂(110), by the number of atoms", "Clusters of 3 atoms on bare rutile TiO₂(110), by the metal", "Clusters of 3 Ta atoms, by the substrate"], "slab": "The slab was cut from the bulk crystal, with 3 trilayers, of which the lowest is held. Its back has split water, which stands in for the crystal below. Its cell has 126 atoms. Binding on this face swings with the number of layers. The slab's highest filled level lies in its lower half, about 0.3 eV inside the upper half's gap.", "method": "Plane-wave PAW DFT, with a dipole correction, a 2×2 k-mesh and 0.03 eV of Gaussian smearing, from which the energies are extrapolated to none. r²SCAN+rVV10 (cutoff 570 eV) chose the structures. PBEsol (510 eV) and rev-vdW-DF2 (510 eV) relaxed those again wherever they give a value, with no wider search. All are on r²SCAN+rVV10's lattice. In the DFT code each final energy had a search for lower electronic states with collinear spins, which doesn't try every magnetic order. There is no spin–orbit, zero-point or thermal term, and no vibrations were calculated. The free atom is in each method's lowest state, which needn't be the real atom's.", "search": "The learned potentials PET-MAD-S v1.6.0 and PET-OMat-S v1.0.0 (with D3) and a third one relaxed 370 random, grown and altered starts, and any that split or came within 4.3 Å of its periodic image was dropped. r²SCAN+rVV10 at 450 eV on a 1×1 k-mesh shifted off Γ began to relax 16 of their low structures, and went on with 6, of which 4 had the full settings. A potential also chose some of the relaxations' steps, but every structure here ends on DFT's own forces (at most 0.06 eV/Å, or 0.08 in the other relaxed methods).", "definitions": "A cluster is heaped if an atom sits on top of others, or stands over 1.2 Å above one and clearly further from the slab, so an upright one counts. Any other is called flat, and can be tilted, puckered or even three-dimensional. Either may be a saddle. One under which a bond of the slab has parted counts apart, as reacted. Reactions, alloying and defects weren't searched for. But for their difference, the energies are of the lower of flat and heaped, and a positive binding is a gain.", "known_errors": "This method missed our own marks against measurements. In r²SCAN+rVV10, dimers' binding on metals had a median error of 47% (0.09 eV; always guessing the measured median gives 34%), too strong in 6 of 14, with the right sign in 10 of 11 changes over 0.1 eV. Lone atoms' binding, nearly all on metals, had a median error of 26% (0.53 eV; always guessing the measured median gives 15%), too strong in 21 of 26, with the right sign in 48 of 62 changes over 0.1 eV. Whether the flat cluster of six is the lower gave the observed wetting in 50 of 59 pairs, and wrongly said 'wets' in 9 and 'does not wet' in 0, while guessing that metals alone are wetted gets 50. No nitride, silica or passivated face was among these. A search of twice the effort from another seed, on 25 random pairs of this sort, ended over 0.1 eV lower for 8 of 129 structures and as much higher for 1 (by at most 1.2 eV, or 11% of that one's binding against free atoms). It found 6 forms that the first hadn't, and missed 3. With a denser mesh (and a metal one layer thicker) or a wider sheet, the binding per atom of 12 clusters of four against free atoms moved by at most 0.09 eV (2%). Heaped less flat moved by at most 0.11 eV (10% of its mean size), but for one case whose new search missed the lowest heap, by 2.0 eV.", "doubts": ["Some of these results are doubtful; see the notes after them."], "energies_eV": {"heaped less flat, for the whole cluster (positive if flat is lower)": {"r²SCAN+rVV10": 1.48, "PBEsol": 1.31}, "binding per atom, against lone adatoms": {"r²SCAN+rVV10": 0.74}, "binding of the last atom, against a lone adatom": {"r²SCAN+rVV10": 0.47}, "energy per atom over the bulk metal": {"r²SCAN+rVV10": 2.06, "PBEsol": 2.0, "rev-vdW-DF2": 1.94}, "binding per atom, against free atoms": {"r²SCAN+rVV10": 6.24, "PBEsol": 6.93, "rev-vdW-DF2": 6.32}}, "agreement_on_the_sign": {"heaped less flat, for the whole cluster (positive if flat is lower)": "all 2 methods agree"}, "changes_of_form": ["In rev-vdW-DF2 the heaped cluster became flat."], "reacted_over_the_lowest_intact_in_r²SCAN+rVV10_eV": -1.72, "structures_in_r²SCAN+rVV10": {"surface_cell_ang": [[10.97, 0.0], [3.31, 10.46]], "flat": {"shape": "planar", "raised_atoms": 0, "distances_between_neighbours_ang": [2.64, 2.85], "each_atom's_nearest_in_the_slab_ang": ["O 1.98, O 2.21", "O 1.95, O 1.97, O 2.01", "O 1.87, O 1.96, O 2.12"], "heights_over_the_clean_slab's_highest_atom_but_H_ang": [0.65, 0.58, 0.75], "largest_move_of_a_slab_atom_but_H_ang": 0.48, "bader_charge_e": 3.68, "atoms'_Hirshfeld_moments_muB": [0.2, 0.2, 0.5], "moment_of_the_cell_muB": 3.5, "work_function_eV": 3.79, "binding_within_the_cluster_lifted_off_and_frozen_eV": 5.56, "binding_of_that_frozen_cluster_to_the_slab_eV": 13.17, "distance_to_its_periodic_image_ang": 7.0, "atoms_from_its_middle_ang": ["Ta 0.22 1.15 -0.01", "Ta 1.92 -1.14 -0.08", "Ta -2.15 -0.01 0.09"], "nearest_slab_atoms_ang": ["O -1.94 1.76 -0.48", "O 3.82 -1.30 -0.50", "O -2.21 -0.69 -1.75", "O 1.53 -3.01 -0.56", "O 0.22 1.13 -1.99", "O 1.81 -0.96 -2.09", "O -4.17 0.20 -0.51", "O 0.34 3.28 -0.61", "Ti 3.00 -2.58 -2.18", "Ti -0.21 -0.84 -1.94", "Ti -3.52 1.10 -2.11", "Ti 2.30 1.01 -1.96", "Ti -0.92 2.91 -2.05"]}, "heaped": {"shape": "planar", "raised_atoms": 1, "distances_between_neighbours_ang": [2.49, 2.63, 3.07], "each_atom's_nearest_in_the_slab_ang": ["O 2.07, O 2.11, O 2.11", "O 4.14", "O 2.00, O 2.00, O 2.03"], "heights_over_the_clean_slab's_highest_atom_but_H_ang": [0.64, 2.69, 0.64], "largest_move_of_a_slab_atom_but_H_ang": 0.46, "bader_charge_e": 2.52, "atoms'_Hirshfeld_moments_muB": [-0.2, 0.7, 0.5], "moment_of_the_cell_muB": 0.5, "work_function_eV": 3.68, "binding_within_the_cluster_lifted_off_and_frozen_eV": 7.88, "binding_of_that_frozen_cluster_to_the_slab_eV": 9.38, "distance_to_its_periodic_image_ang": 9.5, "atoms_from_its_middle_ang": ["Ta -0.89 1.20 -0.68", "Ta -0.03 0.07 1.36", "Ta 0.92 -1.27 -0.68"], "nearest_slab_atoms_ang": ["O 2.83 -1.50 -1.23", "O 0.57 -3.16 -1.23", "O 0.73 -1.00 -2.68", "O -0.78 1.05 -2.75", "O -2.88 1.57 -1.26", "O -0.64 3.21 -1.26", "Ti 1.95 -2.68 -2.83", "Ti -1.98 2.70 -2.78", "Ti -1.32 -0.90 -2.71", "Ti 1.25 0.98 -2.71"]}, "reacted": {"shape": "planar", "distances_between_neighbours_ang": [2.81, 2.97], "each_atom's_nearest_in_the_slab_ang": ["O 1.91, O 1.96, O 1.97", "O 1.94, O 2.00, O 2.05", "O 1.90, O 1.98, O 2.05"], "heights_over_the_clean_slab's_highest_atom_but_H_ang": [0.55, 0.71, 0.7], "slab_bonds_parted": {"O–Ti": 2}, "largest_move_of_a_slab_atom_but_H_ang": 2.38, "bader_charge_e": 4.2, "atoms'_Hirshfeld_moments_muB": [0.0, 0.0, -0.5], "moment_of_the_cell_muB": -3.6, "work_function_eV": 3.94, "distance_to_its_periodic_image_ang": 6.7, "atoms_from_its_middle_ang": ["Ta 2.09 -1.15 -0.10", "Ta 0.23 1.17 0.05", "Ta -2.32 -0.02 0.05"], "nearest_slab_atoms_ang": ["O -1.20 0.83 1.33", "O 3.97 -1.26 -0.42", "O 1.65 -3.01 -0.53", "O 1.84 -0.96 -2.05", "O -4.22 0.13 -0.53", "O 0.37 1.15 -1.94", "O -2.22 -0.64 -1.90", "O 0.29 3.14 -0.51", "Ti 3.03 -2.63 -2.17", "Ti -3.37 1.06 -2.23", "Ti -0.26 -0.76 -1.94", "Ti 2.45 1.02 -2.05", "Ti -0.79 2.93 -2.07"]}}, "lone_adatom": {"binding_against_the_free_atom_eV": {"r²SCAN+rVV10": 5.5}, "in_r²SCAN+rVV10": {"each_atom's_nearest_in_the_slab_ang": ["O 1.80, O 1.92, O 1.99"], "heights_over_the_clean_slab's_highest_atom_but_H_ang": [0.52], "largest_move_of_a_slab_atom_but_H_ang": 0.69, "bader_charge_e": 1.72, "atoms'_Hirshfeld_moments_muB": [0.9], "moment_of_the_cell_muB": 2.5, "work_function_eV": 4.43}}, "free_atom's_unpaired_electrons": {"r²SCAN+rVV10": 3.0, "PBEsol": 3.0, "rev-vdW-DF2": 3.0, "HSE06+D3(BJ)": 3.0}, "bulk_metal_cohesive_energy_eV": {"r²SCAN+rVV10": 8.3, "PBEsol": 8.93, "rev-vdW-DF2": 8.26}, "clean_slab_in_r²SCAN+rVV10": {"band_edges_from_the_vacuum_on_a_2x2_mesh_through_Gamma_eV": [-7.53, -5.3]}, "other_runs": "Those of the lone adatom, the clean slab and the other references are in this pair's record of two atoms, and each smaller cluster's in its own.", "notes_on_the_results": {"doubts": ["With 1, 2 and 3 Ta a reacted structure lies lower in r²SCAN+rVV10, so the intact ones that the energies use are only metastable.", "The program questioned the state or energy of the lone adatom in HSE06+D3(BJ) (excitonic_instability, misaligned_moment) and the flat cluster of 2 in HSE06+D3(BJ) (excitonic_instability)."]}, "run_times": ["relaxations with a learned potential, and not DFT, 4 runs (129 atoms): 1 to 27 s each on one shared H100.", "search for a cluster's structures on the learned potential PET-MAD-S v1.6.0 (129 atoms): 631 s on 8 vCPUs (Intel Xeon).", "search for a cluster's structures on the learned potential PET-OMat-S v1.0.0 (129 atoms): 828 s on 8 vCPUs (AMD EPYC).", "r²SCAN+rVV10 points of a first look at a cluster, in the DFT code, 9 runs (129 atoms): 513 to 1,248 s each on 8 vCPUs (AMD EPYC, Intel Xeon).", "r²SCAN+rVV10 points of a first look at a cluster (first steps chosen on PET-MAD-S v1.6.0, corrected to them), in the DFT code, 3 runs (129 atoms): 562 to 888 s each on 8 vCPUs (AMD EPYC, AMD EPYC 9755, Intel Xeon).", "r²SCAN+rVV10 points of a first look at a cluster (first steps chosen on PET-OMat-S v1.0.0, corrected to them), in the DFT code, 4 runs (129 atoms): 417 to 811 s each on 8 vCPUs (AMD EPYC, AMD EPYC 9755, Intel Xeon).", "r²SCAN+rVV10 points that relax a cluster (first steps chosen on PET-OMat-S v1.0.0, corrected to them), in the DFT code, 4 runs (129 atoms): 507 to 1,494 s each on 8 vCPUs (AMD EPYC, Intel Xeon).", "r²SCAN+rVV10 points that relax a cluster (first steps chosen on PET-MAD-S v1.6.0, corrected to them), in the DFT code (129 atoms): 540 s on 8 vCPUs (AMD EPYC).", "r²SCAN+rVV10 points that relax a cluster, in the DFT code (129 atoms): 1,009 s on 8 vCPUs (AMD EPYC).", "r²SCAN+rVV10 points that relax a cluster, with the search for lower states (first steps chosen on PET-OMat-S v1.0.0, corrected to them), in the DFT code, 3 runs (129 atoms): 1,935 to 5,361 s each on 16 vCPUs (AMD EPYC, Intel Xeon).", "r²SCAN+rVV10 points that relax a cluster, with the search for lower states, in the DFT code (129 atoms): 3,031 s on 16 vCPUs (Intel Xeon).", "PBEsol points that relax a cluster, with the search for lower states (first steps chosen on PET-OMat-S v1.0.0, corrected to them), in the DFT code (129 atoms): 2,046 s on 16 vCPUs (Intel Xeon).", "rev-vdW-DF2 points that relax a cluster, with the search for lower states (first steps chosen on PET-OMat-S v1.0.0, corrected to them), in the DFT code (129 atoms): 1,328 s on 16 vCPUs (Intel Xeon).", "r²SCAN+rVV10 single points of a cluster lifted off its slab, with the search for lower states, in the DFT code, 2 runs (3 atoms): 240 to 482 s each on 8 vCPUs (AMD EPYC, AMD EPYC 9755).", "PBEsol points that relax a cluster, with the search for lower states, in the DFT code, 2 runs (129 atoms): 1,275 to 1,492 s each on 16 vCPUs (AMD EPYC).", "rev-vdW-DF2 points that relax a cluster, with the search for lower states, in the DFT code, 2 runs (129 atoms): 1,513 to 4,870 s each on 16 vCPUs (Intel Xeon)."]}